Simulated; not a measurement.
{"material": "P4/nmm SrTiN₂(001) on F-43m SiGe(110)", "family": "junctions of semiconductors and insulators", "design": {"substrate": "SiGe", "film": "SrTiN2", "fit": 1}, "method": "One abrupt interface between two stoichiometric slabs in vacuum, at 0 K, with the film strained to the substrate. Indices are on the axes of each space group's standard setting. Each crystal was relaxed beforehand in r²SCAN+rVV10 in VASP. The learned potential PET-MAD ranked its faces and endings, and with D3 chose the arrangement, and but for magnetic metals and some other magnets set the film's thinning and inner displacements and each slab's far face, which DFT holds as they are. r²SCAN+rVV10 in our DFT code (PAW, 480 eV, dipole correction) relaxed up to 6 Å on each side of the interface, and the same atoms of each slab alone, for up to three pairs of endings. The values are those of the pair with the highest work of separation less the cost of its two cuts, which is the potential's less what the bare slabs gain in DFT. Band edges are those of the unstrained bulk crystals in HSE06, plus any spin–orbit shift from r²SCAN in VASP, lined up by the atoms' potentials in each slab's middle, and followed to the interface along any field there.", "check_against_measurements": {"summary": "The valence offsets were compared with published measurements on 103 pairs, whatever face was measured, and the conduction offsets on 40, many of them derived from measured gaps. They were 0.91 and 0.93 eV off (root mean square). Half of the valence offsets were within 0.38 eV, but 19 missed by over 1 eV, and the worst by 3.9 eV. Sorted afterwards, those with a face that is said to be made neutral by a partly filled plane, or with a warning of a field, did no better than predicting no change, and those with a gap of over 6 eV were about 1.2 eV off. The work and the dipole are unchecked. About a fifth of the library was added after this comparison: most of its magnets, ordered alloys and semimetals, every crystal of over 24 atoms, and those with Pr, Nd or a noble gas.", "properties": {"valence offset": {"bar": "missed, with a mean error in a change of 0.92 eV, against a bar of 0.35 and 1.76 for predicting no change", "least_change_taken_as_resolved": "0.95 eV"}, "conduction offset": {"bar": "missed, with a mean error in a change of 0.70 eV, against a bar of 0.35 and 1.42 for predicting no change", "least_change_taken_as_resolved": "0.95 eV"}}}, "known_limit": "Our DFT code often warns that a k-mesh, which is shifted off Γ, lacks the crystal's symmetry. For 107 bulk crystals with that warning, the HSE06 gaps were within 0.1 eV of VASP's. Its effect on the slabs is untested.", "warnings": ["Nothing tests how far the two crystals would react in time, or whether this interface could be grown. Other faces, endings or oxygen contents can give very different values."], "caution": "Some of these results are doubtful; see the notes after them.", "substrate": {"formula": "SiGe", "space_group": "F-43m", "lattice_lengths_A": [5.53, 5.53, 5.53], "face": "(110)", "cells_in_the_ending": 1, "outer_planes_before_relaxing": "SiGe, SiGe at 2.0 Å", "on_the_relaxed_bare_face": "each element's outermost atom lies at a depth of 0.0 Å for Ge and 0.8 Å for Si", "hse06_gap_eV": 1.01, "r2scan_rvv10_gap_without_spin_orbit_coupling_eV": 0.72, "spin_orbit_coupling_included": true, "bare_ionisation_energy_eV": 5.11, "bare_electron_affinity_eV": 4.1}, "film": {"formula": "SrTiN2", "space_group": "P4/nmm", "lattice_lengths_A": [3.877, 3.877, 7.692], "face": "(001)", "cells_in_the_ending": 1, "outer_planes_before_relaxing": "SrN, Ti at 1.9 Å, N₂ at 2.6 Å", "on_the_relaxed_bare_face": "each element's outermost atom lies at a depth of 0.0 Å for Sr, 0.2 Å for N and 2.0 Å for Ti", "note": "The lattice lengths are the unstrained crystal's, and the bare levels the strained film's.", "hse06_gap_eV": 1.92, "r2scan_rvv10_gap_without_spin_orbit_coupling_eV": 1.15, "spin_orbit_coupling_included": true, "bare_ionisation_energy_eV": 2.98, "bare_electron_affinity_eV": 1.07}, "fit": "3 cells of SrTiN₂(001) on 2 of SiGe(110), with [100] along [1-10], in 43.3 Å² and 124 atoms; the film is strained by +0.9% and −4.9% in the plane and +1.9% along its normal", "values": {"valence_offset_eV": -0.23, "conduction_offset_eV": 0.68, "work_of_separation_J_per_m2": 0.61, "shortest_distance_across_A": 3.19, "interface_dipole_eV": -2.35, "alignment": "straddling (type I), with the lower conduction edge in SiGe and the higher valence edge in SiGe"}, "standard_errors": {}, "definitions": {"valence_offset_eV": "The film's valence edge less the substrate's.", "conduction_offset_eV": "The film's conduction edge less the substrate's.", "work_of_separation_J_per_m2": "The energy to part the interface into two relaxed slabs, with the film still strained.", "shortest_distance_across_A": "The shortest distance between an atom of the substrate and one of the film.", "interface_dipole_eV": "How far joining raises the film's levels against the substrate's, from where a common vacuum level puts them."}, "search": ["the learned potential PET-MAD, with D3's dispersion, relaxed 32 placings, and has a work of separation of 0.86 J/m² for this one", "SiGe ends, before relaxing and in one cell of its face, in SiGe, SiGe at 2.0 Å", "SrTiN₂ ends, before relaxing and in one cell of its face, in SrN, Ti at 1.9 Å, N₂ at 2.6 Å", "the far face of SiGe, away from the interface, is capped with hydrogen, which the count of atoms includes"], "other_endings": [], "bonding": "shortest distance across 3.19 Å (Sr–Ge, the film's atom first); contacts within 1.17 times their covalent radii and 0.7 Å of both atoms' shortest: Sr–Ge 4.6 per nm² at 3.19–3.21 Å", "structure": {"cell_A": [[3.911, 0.0, 0.0], [0.0, 11.061, 0.0], [0.0, 0.0, 60.48]], "symbols": "Ge Si Ge Si Ge Si Ge Si Ge Si Ge Si Ge Si Ge Si Ge Si Ge Si Ge Si Ge Si H H Ge Si Ge Si Ge Si Ge Si Ge Si Ge Si Ge Si Ge Si Ge Si Ge Si Ge Si Ge Si H H Sr N Ti N N Ti N Sr Sr N Ti N N Ti N Sr Sr N Ti N N Ti N Sr Sr N Ti N N Ti N Sr Sr N Ti N N Ti N Sr Sr N Ti N N Ti N Sr Sr N Ti N N Ti N Sr Sr N Ti N N Ti N Sr Sr N Ti N N Ti N Sr", "substrate_atoms": 52, "positions_from_the_learned_potential_A": [[1.96, 2.75, 7.92], [0.01, 1.4, 7.9], [0.01, 0.0, 9.84], [1.96, 4.15, 9.84], [1.96, 2.77, 11.79], [0.0, 1.38, 11.79], [0.0, 0.0, 13.74], [1.96, 4.15, 13.74], [1.96, 2.77, 15.7], [0.0, 1.38, 15.7], [0.0, 5.53, 17.66], [1.96, 4.15, 17.66], [1.96, 2.77, 19.61], [0.0, 1.38, 19.61], [0.0, 0.0, 21.57], [1.96, 4.15, 21.57], [1.96, 2.77, 23.52], [0.0, 1.38, 23.52], [3.91, 11.05, 25.48], [1.95, 4.17, 25.46], [1.94, 2.76, 27.39], [3.9, 1.37, 27.44], [3.91, 0.29, 29.59], [1.95, 4.34, 29.15], [1.96, 3.64, 6.66], [0.01, 0.52, 6.69], [1.96, 8.28, 7.92], [0.01, 6.93, 7.9], [0.01, 5.53, 9.84], [1.96, 9.68, 9.84], [1.96, 8.3, 11.79], [0.0, 6.91, 11.79], [0.0, 5.53, 13.74], [1.96, 9.68, 13.74], [1.96, 8.3, 15.7], [0.0, 6.91, 15.7], [0.0, 11.06, 17.66], [1.96, 9.68, 17.66], [1.96, 8.3, 19.61], [0.0, 6.91, 19.61], [0.0, 5.53, 21.57], [1.96, 9.68, 21.57], [1.96, 8.3, 23.52], [0.0, 6.91, 23.52], [3.91, 5.56, 25.5], [1.95, 9.66, 25.49], [1.95, 8.29, 27.48], [3.9, 6.88, 27.52], [3.9, 5.63, 29.6], [1.95, 10.07, 29.06], [1.96, 9.17, 6.66], [0.01, 6.05, 6.69], [1.97, 8.5, 53.82], [0.01, 10.34, 53.61], [0.01, 10.34, 51.79], [1.96, 10.34, 51.27], [0.01, 8.5, 50.93], [1.96, 8.5, 50.42], [1.96, 8.5, 48.59], [0.01, 10.34, 48.44], [1.96, 8.5, 45.95], [0.01, 10.34, 45.81], [0.01, 10.34, 43.97], [1.96, 10.34, 43.42], [0.01, 8.49, 43.13], [1.96, 8.5, 42.58], [1.96, 8.5, 40.75], [0.01, 10.34, 40.6], [1.96, 8.5, 38.11], [0.01, 10.34, 37.97], [0.01, 10.35, 36.12], [1.96, 10.35, 35.62], [0.01, 8.5, 35.33], [1.96, 8.5, 34.77], [1.96, 8.51, 32.98], [0.01, 10.36, 32.61], [1.97, 4.81, 53.82], [0.01, 6.65, 53.61], [0.01, 6.66, 51.79], [1.96, 6.65, 51.27], [0.01, 4.81, 50.93], [1.96, 4.81, 50.42], [1.96, 4.81, 48.59], [0.01, 6.65, 48.44], [1.96, 4.81, 45.95], [0.01, 6.65, 45.81], [0.01, 6.65, 43.97], [1.96, 6.65, 43.42], [0.01, 4.81, 43.13], [1.96, 4.81, 42.58], [1.96, 4.81, 40.75], [0.01, 6.65, 40.6], [1.96, 4.81, 38.11], [0.01, 6.65, 37.97], [0.01, 6.65, 36.12], [1.96, 6.65, 35.61], [0.01, 4.81, 35.33], [1.96, 4.77, 34.75], [1.96, 4.75, 32.96], [0.0, 6.64, 32.64], [1.97, 1.13, 53.82], [0.01, 2.97, 53.61], [0.01, 2.97, 51.79], [1.96, 2.97, 51.27], [0.01, 1.12, 50.93], [1.96, 1.12, 50.42], [1.96, 1.12, 48.59], [0.01, 2.97, 48.44], [1.96, 1.12, 45.95], [0.01, 2.97, 45.81], [0.01, 2.97, 43.97], [1.96, 2.96, 43.42], [0.01, 1.12, 43.13], [1.96, 1.12, 42.58], [1.96, 1.12, 40.75], [0.01, 2.97, 40.6], [1.96, 1.12, 38.11], [0.01, 2.97, 37.97], [0.01, 2.97, 36.12], [1.96, 2.96, 35.66], [0.01, 1.12, 35.32], [1.96, 1.15, 34.75], [1.96, 1.15, 32.96], [0.01, 2.94, 32.34]], "relaxed_positions_A": [[1.96, 2.75, 7.92], [0.01, 1.4, 7.9], [0.01, 0.0, 9.84], [1.96, 4.15, 9.84], [1.96, 2.77, 11.79], [0.0, 1.38, 11.79], [0.0, 0.0, 13.74], [1.96, 4.15, 13.74], [1.96, 2.77, 15.7], [0.0, 1.38, 15.7], [0.0, 5.53, 17.66], [1.96, 4.15, 17.66], [1.96, 2.77, 19.61], [0.0, 1.38, 19.61], [0.0, 0.0, 21.57], [1.96, 4.15, 21.57], [1.96, 2.77, 23.52], [0.0, 1.38, 23.52], [3.91, 11.06, 25.49], [1.95, 4.17, 25.46], [1.95, 2.76, 27.41], [3.91, 1.37, 27.46], [3.91, 0.31, 29.64], [1.95, 4.53, 28.96], [1.96, 3.64, 6.66], [0.01, 0.52, 6.69], [1.96, 8.28, 7.92], [0.01, 6.93, 7.9], [0.01, 5.53, 9.84], [1.96, 9.68, 9.84], [1.96, 8.3, 11.79], [0.0, 6.91, 11.79], [0.0, 5.53, 13.74], [1.96, 9.68, 13.74], [1.96, 8.3, 15.7], [0.0, 6.91, 15.7], [0.0, 11.06, 17.66], [1.96, 9.68, 17.66], [1.96, 8.3, 19.61], [0.0, 6.91, 19.61], [0.0, 5.53, 21.57], [1.96, 9.68, 21.57], [1.96, 8.3, 23.52], [0.0, 6.91, 23.52], [3.91, 5.56, 25.5], [1.95, 9.67, 25.48], [1.96, 8.31, 27.48], [3.91, 6.9, 27.51], [3.91, 5.7, 29.64], [1.95, 10.14, 28.99], [1.96, 9.17, 6.66], [0.01, 6.05, 6.69], [1.97, 8.5, 53.83], [0.01, 10.34, 53.62], [0.01, 10.34, 51.8], [1.96, 10.34, 51.29], [0.01, 8.49, 50.94], [1.96, 8.49, 50.44], [1.96, 8.49, 48.6], [0.01, 10.34, 48.46], [1.96, 8.49, 45.96], [0.01, 10.34, 45.82], [0.01, 10.34, 43.98], [1.96, 10.33, 43.43], [0.01, 8.49, 43.15], [1.96, 8.49, 42.6], [1.96, 8.49, 40.76], [0.01, 10.34, 40.62], [1.96, 8.49, 38.12], [0.01, 10.34, 37.98], [0.01, 10.34, 36.14], [1.96, 10.34, 35.61], [0.01, 8.49, 35.34], [1.96, 8.5, 34.77], [1.96, 8.51, 32.96], [0.01, 10.35, 32.69], [1.97, 4.81, 53.83], [0.01, 6.65, 53.62], [0.01, 6.65, 51.8], [1.96, 6.65, 51.29], [0.01, 4.81, 50.94], [1.96, 4.81, 50.44], [1.96, 4.81, 48.6], [0.01, 6.65, 48.46], [1.96, 4.81, 45.96], [0.01, 6.65, 45.82], [0.01, 6.65, 43.98], [1.96, 6.65, 43.43], [0.01, 4.8, 43.15], [1.96, 4.8, 42.6], [1.96, 4.81, 40.76], [0.01, 6.65, 40.62], [1.96, 4.81, 38.12], [0.01, 6.65, 37.98], [0.01, 6.64, 36.14], [1.96, 6.64, 35.59], [0.01, 4.8, 35.33], [1.96, 4.78, 34.76], [1.96, 4.76, 32.95], [0.01, 6.65, 32.68], [1.97, 1.12, 53.83], [0.01, 2.96, 53.62], [0.01, 2.96, 51.8], [1.96, 2.96, 51.29], [0.01, 1.12, 50.94], [1.96, 1.12, 50.44], [1.96, 1.12, 48.6], [0.01, 2.96, 48.46], [1.96, 1.12, 45.96], [0.01, 2.96, 45.82], [0.01, 2.96, 43.98], [1.96, 2.96, 43.43], [0.01, 1.12, 43.15], [1.96, 1.12, 42.6], [1.96, 1.12, 40.76], [0.01, 2.96, 40.62], [1.96, 1.12, 38.12], [0.01, 2.96, 37.98], [0.01, 2.97, 36.14], [1.96, 2.97, 35.64], [0.01, 1.12, 35.35], [1.96, 1.14, 34.78], [1.96, 1.14, 32.98], [0.01, 2.93, 32.5]], "largest_force_eV_per_A": 0.021}, "notes_on_the_results": {"warnings": ["Alone, the slab of SiGe has states deep in its gap, as a face that isn't fully reconstructed does. Its bare levels, the dipole and the work may therefore be far from a real surface's, and so may the line-up where the crystals hardly bond.", "The joined cell has next to no gap in r²SCAN, so the offsets depend on how the states there are filled."]}, "run_times": ["structure search with the learned potential PET-MAD and D3 (124 atoms): 179 s on 16 vCPUs (AMD EPYC).", "r²SCAN+rVV10 potentials and edges of a bulk crystal in our DFT code, 2 runs (2 to 8 atoms): 3 to 14 s each on 16 vCPUs (AMD EPYC).", "HSE06 band edges of a bulk crystal in our DFT code, 2 runs (2 to 8 atoms): 4 s each on 16 vCPUs (AMD EPYC).", "r²SCAN+rVV10 relaxation of a slab in our DFT code, 3 runs (52 to 124 atoms): 29 to 560 s each on 16 vCPUs (AMD EPYC).", "r²SCAN+rVV10 single point of a slab in our DFT code, 3 runs (52 to 124 atoms): 44 to 289 s each on 16 vCPUs (Intel Xeon)."]}